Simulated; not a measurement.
{"material": "amorphous Si₇₀Y₃₀ oxynitride with 40% N", "family": "silicate, aluminate and oxynitride glasses", "design": {"Al": 0, "Mg": 0, "Sr": 0, "La": 0, "Y": 30, "Sc": 0, "Ta": 0, "Ti": 0, "nitrogen": 40}, "nominal_atomic_percent": {"Si": 27.54, "Y": 11.8, "O": 36.39, "N": 24.26}, "method": "One small cell of this glass, which a learned potential quenched from the melt. r²SCAN in the DFT code relaxed the atoms without spin, in a cell whose volume the potential had set, and HSE06 was run on the result. A gap lies between a cell's highest filled and lowest empty levels at Γ, so tail and defect states count. The formation energy is from the elements' crystals and O₂ and N₂ molecules, with no correction. The quench is many orders of magnitude faster than any real melt's, and the glass has no hydrogen or pores, so a deposited film may be denser or lighter. This composition may crystallise, unmix or lose nitrogen when it is really melted.", "check_against_measurements": "None of these values has been checked against measurements.", "atoms_in_the_cell": {"N": 19, "O": 29, "Si": 22, "Y": 9}, "shows_crystalline_order": false, "formation_energy_ev_per_atom": -2.356, "r2scan_gap_ev": 3.29, "hse06_gap_ev": 4.176, "relaxation": {"converged": true, "steps": 7, "energy_change_ev": -0.165, "largest_force_left_ev_per_angstrom": 0.049}, "structure_from_the_learned_potential": {"cubic_cell_side_angstrom": 10.046, "positions_angstrom": {"N": [[3.084, 5.609, 1.683], [1.738, 9.455, 3.342], [2.843, 3.503, 7.417], [1.799, 6.795, 4.101], [1.757, 0.623, 8.297], [2.483, 1.448, 5.445], [3.883, 9.617, 6.859], [5.132, 9.442, 0.903], [0.353, 1.884, 3.514], [0.861, 5.639, 7.7], [9.592, 5.219, 5.2], [7.761, 8.123, 0.137], [0.687, 1.445, 0.784], [6.445, 4.254, 3.006], [8.26, 4.614, 7.488], [5.569, 6.635, 0.377], [9.279, 8.626, 4.405], [1.227, 8.917, 6.16], [0.096, 2.925, 8.47]], "O": [[4.478, 4.658, 9.256], [4.438, 3.244, 5.004], [4.342, 5.696, 4.125], [5.404, 2.755, 7.69], [2.916, 1.562, 2.622], [5.844, 1.949, 1.605], [0.628, 4.835, 2.625], [4.627, 7.008, 6.673], [8.877, 9.826, 1.86], [5.089, 0.029, 3.615], [6.253, 0.787, 9.139], [8.954, 4.98, 0.11], [6.418, 9.125, 6.053], [4.05, 2.033, 9.828], [6.986, 1.973, 4.15], [8.494, 7.123, 7.037], [5.873, 8.281, 8.376], [2.944, 6.956, 9.441], [7.521, 2.928, 9.294], [4.075, 7.867, 2.735], [1.845, 4.284, 9.833], [0.546, 8.449, 0.346], [8.324, 2.429, 1.918], [7.553, 1.564, 6.844], [6.843, 8.202, 2.84], [9.107, 7.059, 2.229], [2.018, 4.114, 4.743], [9.178, 0.214, 9.039], [6.387, 4.828, 5.644]], "Si": [[3.993, 5.974, 0.234], [0.892, 5.262, 4.2], [2.277, 0.176, 6.755], [9.614, 1.438, 2.1], [5.31, 1.057, 0.395], [6.798, 1.984, 8.2], [1.395, 4.095, 8.266], [2.887, 3.119, 5.692], [1.824, 1.047, 3.806], [5.419, 4.528, 4.366], [9.409, 5.746, 6.827], [6.872, 2.64, 2.655], [8.778, 3.898, 8.924], [4.094, 3.199, 8.603], [6.098, 8.201, 9.993], [5.324, 8.906, 2.602], [9.085, 9.101, 0.198], [8.528, 8.413, 2.937], [5.15, 8.566, 6.924], [0.483, 1.323, 9.096], [3.309, 6.482, 3.148], [0.989, 8.438, 4.472]], "Y": [[5.315, 1.019, 5.379], [8.665, 9.205, 6.488], [0.804, 6.204, 0.737], [6.399, 5.931, 7.593], [2.469, 7.27, 7.289], [2.331, 9.756, 1.17], [8.186, 3.433, 5.43], [7.41, 5.897, 1.503], [2.012, 3.34, 1.781]]}}, "structure_relaxed_by_dft": {"cubic_cell_side_angstrom": 10.046, "positions_angstrom": {"N": [[3.085, 5.659, 1.691], [1.73, 9.475, 3.348], [2.837, 3.483, 7.436], [1.811, 6.804, 4.118], [1.729, 0.628, 8.316], [2.45, 1.45, 5.459], [3.881, 9.637, 6.859], [5.176, 9.411, 0.889], [0.296, 1.866, 3.576], [0.862, 5.617, 7.688], [9.588, 5.254, 5.179], [7.781, 8.091, 0.105], [0.678, 1.471, 0.81], [6.402, 4.247, 2.98], [8.288, 4.62, 7.45], [5.583, 6.602, 0.332], [9.3, 8.619, 4.406], [1.248, 8.901, 6.161], [0.081, 2.918, 8.449]], "O": [[4.435, 4.558, 9.37], [4.411, 3.242, 4.996], [4.339, 5.7, 4.143], [5.389, 2.729, 7.695], [2.86, 1.594, 2.649], [5.832, 1.919, 1.608], [0.618, 4.843, 2.636], [4.655, 7.033, 6.639], [8.892, 9.809, 1.869], [5.078, 0.067, 3.566], [6.306, 0.794, 9.144], [8.953, 4.986, 0.088], [6.409, 9.147, 6.041], [4.044, 1.93, 9.806], [6.96, 1.975, 4.163], [8.522, 7.13, 7.026], [5.88, 8.281, 8.353], [2.96, 6.887, 9.397], [7.504, 2.971, 9.285], [4.133, 7.866, 2.777], [1.811, 4.266, 9.841], [0.555, 8.46, 0.363], [8.3, 2.419, 1.931], [7.564, 1.595, 6.845], [6.863, 8.223, 2.857], [9.117, 7.072, 2.225], [1.995, 4.133, 4.772], [9.17, 0.233, 9.091], [6.382, 4.796, 5.63]], "Si": [[3.998, 5.947, 0.234], [0.886, 5.292, 4.193], [2.267, 0.177, 6.784], [9.601, 1.446, 2.131], [5.342, 1.023, 0.383], [6.799, 2.005, 8.197], [1.388, 4.082, 8.273], [2.867, 3.118, 5.696], [1.795, 1.062, 3.833], [5.403, 4.517, 4.363], [9.432, 5.745, 6.798], [6.846, 2.628, 2.666], [8.776, 3.912, 8.898], [4.083, 3.147, 8.621], [6.119, 8.174, 9.963], [5.353, 8.917, 2.6], [9.086, 9.097, 0.221], [8.541, 8.412, 2.941], [5.144, 8.592, 6.916], [0.462, 1.331, 9.119], [3.321, 6.51, 3.166], [1.008, 8.439, 4.474]], "Y": [[5.273, 1.014, 5.363], [8.674, 9.22, 6.464], [0.83, 6.219, 0.708], [6.493, 6.014, 7.523], [2.495, 7.22, 7.24], [2.293, 9.837, 1.193], [8.24, 3.413, 5.4], [7.423, 5.892, 1.493], [1.996, 3.368, 1.814]]}}, "run_times": ["a learned potential's quench at 7 K/ps in LAMMPS, 4 melts to a run, 4 runs (399 atoms): 4,583 to 5,298 s each on 4 vCPUs (AMD EPYC).", "a learned potential's quench of 6 small cells in LAMMPS (79 atoms): 257 s on 4 vCPUs (AMD EPYC).", "r²SCAN relaxation, 6 runs (79 to 81 atoms): 21 to 107 s each on 16 vCPUs (AMD EPYC).", "r²SCAN single point, 6 runs (79 to 81 atoms): 6 to 12 s each on 16 vCPUs (AMD EPYC, Intel Xeon).", "HSE06 single point, 6 runs (79 to 81 atoms): 11 to 25 s each on 16 vCPUs (AMD EPYC)."]}